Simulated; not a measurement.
{"property": "segregation of a dopant, solute or vacancy to a planar fault", "host": "InAs", "host_structure": "zinc-blende", "fault": "antiphase boundary on (1 1 0)", "guest": "interstitial Li, at a charge of +1", "series": ["Interstitials at the antiphase boundary on (1 1 0) in zinc-blende InAs"], "definition": "A segregation energy is that of the cell with the guest at a site, less that with it at the reference, 7.6 Å from the fault's middle. A negative one means that the fault binds the guest. The two elements change places across the boundary, so that as built like atoms bond, as many of each. As the clean fault relaxed, its two sides moved 0.6 Å sideways from the ideal structure's. The cell has a uniform background of opposite charge, and no free carriers. The record is for this charge alone, which needn't be the stable one.", "method": "r²SCAN, with plane waves and PAW, in a fixed periodic cell of 128 sites, in which the faults lie 17 Å apart and the guest 10.6 Å from its images. The learned potential PET-MAD, which knows no charge, relaxed 29 starts, in the empty spheres and bonds near the fault and far from it. r²SCAN relaxed every atom from 22 starts, among them the potential's lowest forms, shaken and without symmetry. The plane waves faded out smoothly about a cutoff of 390 eV, with Gaussian smearing of 0.01 eV, and energies are taken to zero width. The k-mesh was 2×2×1, shifted off Γ. The DFT code's search for lower electronic states ran on each final structure, and included magnetic ones. HSE06 and PBEsol repeated the main sites as single points on r²SCAN's structures, at 300 and 300 eV. The structures were scaled by 0.996 for PBEsol, which brings the pure host to that functional's own volume. There is no spin–orbit coupling, and no vibration or temperature. Neighbours are listed out to 3.23 Å, or to 1.22 times the nearest one's distance if that is more.", "known_errors": "No segregation energy has been checked against a measurement. Wider or longer cells moved ten guests' energies by 0.003 eV (3%) on average, and at most by 0.019. A search with about three times the starts, and harder shakes, changed one of 32 cases drawn at random by over 0.01 eV: an interstitial H, by 0.08. None of those guests had a lone pair.", "segregation_energy_on_the_lowest_site_found_in_the_fault's_own_layers_eV": {"r2SCAN": 0.148, "HSE06": 0.146, "PBEsol": 0.133}, "agreement": "The methods agree on the sign. They span 0.015, or 11% of their mean size.", "lowest_site_near_the_fault": {"height_ang": -5.42, "segregation_energy_eV": {"r2SCAN": -0.03, "HSE06": -0.031, "PBEsol": -0.027}}, "sites": [{"height_ang": -0.95, "segregation_energy_eV": {"r2SCAN": 0.309}, "r2SCAN": {"neighbours_ang": "1 As at 2.678, 1 In at 2.821, 2 In at 2.838, 1 As at 2.865, 2 In at 3.013, 2 As at 3.173, 1 As at 3.187", "bader_charge_e": 0.88, "gap_on_a_mesh_that_misses_the_band_edges_eV": 1.05}}, {"height_ang": 1.26, "segregation_energy_eV": {"r2SCAN": 0.148, "HSE06": 0.146, "PBEsol": 0.133}, "r2SCAN": {"neighbours_ang": "2 As at 2.614, 1 As at 2.634, 1 In at 2.802, 2 In at 3.039, 1 In at 3.099, 1 In at 3.125, 2 As at 3.206", "bader_charge_e": 0.88, "gap_on_a_mesh_that_misses_the_band_edges_eV": 1.07}}, {"height_ang": 3.25, "segregation_energy_eV": {"r2SCAN": 0.314}, "r2SCAN": {"neighbours_ang": "1 In at 2.841, 2 In at 2.859, 1 In at 2.888, 1 As at 2.910, 2 As at 2.989, 2 As at 3.031, 1 As at 3.092", "bader_charge_e": 0.89, "gap_on_a_mesh_that_misses_the_band_edges_eV": 1.1}}, {"height_ang": -3.31, "segregation_energy_eV": {"r2SCAN": 0.113}, "r2SCAN": {"neighbours_ang": "3 As at 2.604, 1 As at 2.695, 1 In at 3.072, 2 In at 3.126, 2 In at 3.193, 1 In at 3.198", "bader_charge_e": 0.88, "gap_on_a_mesh_that_misses_the_band_edges_eV": 1.09}}, {"height_ang": 5.38, "segregation_energy_eV": {"r2SCAN": 0.368}, "r2SCAN": {"neighbours_ang": "1 In at 2.817, 3 In at 2.828, 2 As at 2.947, 1 As at 2.966, 1 As at 3.052, 2 As at 3.066", "bader_charge_e": 0.88, "gap_on_a_mesh_that_misses_the_band_edges_eV": 1.16}}, {"height_ang": -5.42, "segregation_energy_eV": {"r2SCAN": -0.03, "HSE06": -0.031, "PBEsol": -0.027}, "r2SCAN": {"neighbours_ang": "1 As at 2.618, 2 As at 2.641, 1 As at 2.658, 2 In at 3.112, 1 In at 3.118, 1 In at 3.130, 2 In at 3.162", "bader_charge_e": 0.88, "gap_on_a_mesh_that_misses_the_band_edges_eV": 1.19}}, {"height_ang": -7.58, "role": "the reference", "stands_at_eV": 0.0, "r2SCAN": {"neighbours_ang": "1 As at 2.626, 2 As at 2.639, 1 As at 2.664, 2 In at 3.104, 1 In at 3.120, 1 In at 3.131, 2 In at 3.157", "bader_charge_e": 0.88, "gap_on_a_mesh_that_misses_the_band_edges_eV": 1.24}}, {"height_ang": -7.65, "segregation_energy_eV": {"r2SCAN": 0.382}, "r2SCAN": {"neighbours_ang": "1 In at 2.810, 2 In at 2.824, 1 In at 2.838, 2 As at 2.938, 1 As at 2.982, 1 As at 3.033, 2 As at 3.096", "bader_charge_e": 0.88, "gap_on_a_mesh_that_misses_the_band_edges_eV": 1.23}}], "clean_fault_r2SCAN": {"energy_mJ_per_m2": 436, "expansion_along_the_normal_ang": 0.04, "volume_for_each_site_ang3": 28.57}, "perfect_crystal_r2SCAN": {"space_group": "F-43m (216)", "unstrained_cell_to_which_the_indices_refer": {"a_ang": 6.109, "b_ang": 6.109, "c_ang": 6.109, "alpha": 90.0, "beta": 90.0, "gamma": 90.0}, "bulk_modulus_at_fixed_shape_and_sites_GPa": 57, "unstrained_gap_eV": 0.09}, "structures_r2SCAN": {"about": "The atoms are those nearest the guest, in Å from it, with z along the fault's normal.", "cell_ang": [[8.64, -6.109, 0.0], [8.64, 6.109, 0.0], [0.0, 0.0, 34.639]], "at_a_height_of_1.26_ang": ["Li 0.000 0.000 0.000", "As -2.162 -1.459 -0.166", "As 2.162 -1.459 -0.166", "As 0.000 1.673 2.034", "In 0.000 1.353 -2.454", "In -2.239 0.181 2.048", "In 2.239 0.181 2.047", "In 0.000 3.090 -0.240", "In 0.000 -3.117 -0.230", "As -2.146 -0.311 -2.361", "As 2.146 -0.311 -2.361", "As 0.000 -4.411 2.063", "As -2.164 -1.384 4.161", "As 2.164 -1.384 4.161"], "at_the_reference": ["Li 0.000 0.000 0.000", "As 0.001 1.527 -2.136", "As 2.155 -1.522 -0.038", "As -2.155 -1.522 -0.038", "As 0.001 1.521 2.188", "In -2.216 -0.002 2.174", "In 2.217 -0.002 2.174", "In 0.000 3.120 0.029", "In 0.000 -3.131 0.035", "In -2.207 -0.001 -2.258", "In 2.208 -0.002 -2.258"]}, "run_times": ["r²SCAN relaxation of the perfect crystal, in the DFT code (2 atoms): 10 s on 8 vCPUs (AMD EPYC).", "a search of a boundary's structures on the learned potential PET-MAD (32 atoms): 30 s on 16 vCPUs (AMD EPYC).", "r²SCAN relaxation of a fault, with single points of it and of the perfect crystal, in the DFT code (32 atoms): 606 s on 16 vCPUs (AMD EPYC 9755).", "a search of a guest's sites and forms on the learned potential PET-MAD (128 atoms): 94 s on 16 vCPUs (Intel Xeon).", "r²SCAN runs of the wide cell without a guest, in the DFT code, 2 runs (128 atoms): 19 to 507 s each on 16 vCPUs (AMD EPYC, Intel Xeon).", "r²SCAN relaxation and single point of a guest at one site, in the DFT code, 22 runs (129 atoms): 263 to 992 s each on 16 vCPUs (AMD EPYC, AMD EPYC 9755, Intel Xeon).", "HSE06 single points on r²SCAN's structures, in the DFT code (129 atoms): 1,256 s on 32 vCPUs (AMD EPYC).", "PBEsol search for the perfect crystal's volume, in the DFT code (2 atoms): 4 s on 8 vCPUs (AMD EPYC).", "PBEsol single points on r²SCAN's structures, in the DFT code, 3 runs (129 atoms): 199 to 319 s each on 16 vCPUs (Intel Xeon, Intel Xeon 6975P-C)."]}